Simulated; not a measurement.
{"material": "HfCo2Si2", "structure_type": "ThCr2Si2 type", "space_group": "I4/mmm (139)", "method": "Plane-wave PAW DFT, on a perfect, fully ordered crystal. r²SCAN, PBEsol and RPBE each relaxed it at 0 K within its space group, and searched its primitive cell for a lower electronic or magnetic state. Each keeps its own lattice. The main method is r²SCAN, whose lattice and moments any further method takes, with no such search. Spin–orbit coupling is left out unless it's named. The values are thermal means at 295 K over the interpolated bands' Fermi surface, of both spins. ρλ is the resistivity times the mean free path if every state has the same path, and at equal specularity and reflection a lower one usually means that walls and grain boundaries cost less. Its mean is that of the mean conductivity. The ballistic conductance is per area of the named plane. Sheets are counted in the double-zone scheme where the space group sticks bands together. A separate HSE06 run did search for a lower state, and the doubts give its result. These values have no lab check of their own.", "conventional_cell_by_method": {"r²SCAN": {"a_A": 3.6992, "c_A": 9.5481}, "PBEsol": {"a_A": 3.6905, "c_A": 9.5274}, "RPBE": {"a_A": 3.7563, "c_A": 9.6753}}, "primitive_cell_in_r²SCAN": {"vectors_A": [[-1.8496, 1.8496, 4.7741], [1.8496, -1.8496, 4.7741], [1.8496, 1.8496, -4.7741]], "fractional_sites": [["Hf", 0.0, 0.0, 0.0], ["Co", 0.25, 0.75, 0.5], ["Co", 0.75, 0.25, 0.5], ["Si", 0.3782, 0.3782, 0.0], ["Si", 0.6218, 0.6218, 0.0]]}, "doubts": ["Some of these results are doubtful; see the notes after them."], "by_method": {"r²SCAN": {"rho_lambda_1e-16_ohm_m2": {"along a": 17.0, "along c": 8.51, "mean": 12.8}, "ballistic_conductance_1e15_S_m2": {"(001)": 0.748, "(100)": 0.5, "(110)": 0.479, "(101)": 0.534, "(111)": 0.508, "mean over all planes": 0.588}, "area_of_both_spins_per_A2": 24.0, "mean_speed_1e5_m_s": 5.33, "states_per_eV_and_atom": 0.397}, "PBEsol": {"rho_lambda_1e-16_ohm_m2": {"along a": 16.2, "along c": 8.13, "mean": 12.2}, "ballistic_conductance_1e15_S_m2": {"(001)": 0.782, "(100)": 0.521, "(110)": 0.504, "(101)": 0.561, "(111)": 0.531, "mean over all planes": 0.616}, "area_of_both_spins_per_A2": 25.1, "mean_speed_1e5_m_s": 4.96, "states_per_eV_and_atom": 0.455}, "RPBE": {"rho_lambda_1e-16_ohm_m2": {"along a": 16.9, "along c": 8.43, "mean": 12.7}, "ballistic_conductance_1e15_S_m2": {"(001)": 0.754, "(100)": 0.502, "(110)": 0.483, "(101)": 0.538, "(111)": 0.51, "mean over all planes": 0.592}, "area_of_both_spins_per_A2": 24.1, "mean_speed_1e5_m_s": 4.73, "states_per_eV_and_atom": 0.488}, "r²SCAN with spin–orbit coupling": {"rho_lambda_1e-16_ohm_m2": {"along a": 17.3, "along c": 8.6, "mean": 12.9}, "ballistic_conductance_1e15_S_m2": {"(001)": 0.74, "(100)": 0.492, "(110)": 0.472, "(101)": 0.527, "(111)": 0.5, "mean over all planes": 0.58}, "area_of_both_spins_per_A2": 23.6, "mean_speed_1e5_m_s": 5.23, "states_per_eV_and_atom": 0.399}, "LAK": {"rho_lambda_1e-16_ohm_m2": {"along a": 17.5, "along c": 9.0, "mean": 13.3}, "ballistic_conductance_1e15_S_m2": {"(001)": 0.713, "(100)": 0.486, "(110)": 0.459, "(101)": 0.514, "(111)": 0.49, "mean over all planes": 0.564}, "area_of_both_spins_per_A2": 23.0, "mean_speed_1e5_m_s": 5.41, "states_per_eV_and_atom": 0.374}, "TASK": {"rho_lambda_1e-16_ohm_m2": {"along a": 17.1, "along c": 8.5, "mean": 12.8}, "ballistic_conductance_1e15_S_m2": {"(001)": 0.748, "(100)": 0.5, "(110)": 0.478, "(101)": 0.531, "(111)": 0.506, "mean over all planes": 0.587}, "area_of_both_spins_per_A2": 23.9, "mean_speed_1e5_m_s": 5.58, "states_per_eV_and_atom": 0.382}, "HSE06": {"rho_lambda_1e-16_ohm_m2": {"along a": 18.4, "along c": 9.05, "mean": 13.7}, "ballistic_conductance_1e15_S_m2": {"(001)": 0.71, "(100)": 0.466, "(110)": 0.439, "(101)": 0.498, "(111)": 0.473, "mean over all planes": 0.549}, "area_of_both_spins_per_A2": 22.4, "mean_speed_1e5_m_s": 6.82, "states_per_eV_and_atom": 0.285}}, "mean_rho_lambda": {"range_across_methods_as_percent_of_their_mean": 12.0, "over_copper's_in_the_same_functional": {"r²SCAN": 1.94, "PBEsol": 1.87, "RPBE": 1.83, "r²SCAN with spin–orbit coupling": 1.96, "LAK": 2.02, "TASK": 1.94, "HSE06": 2.08}}, "sheets_in_r²SCAN_at_0_K_with_at_least_1_percent_of_the_area": [{"copies": 1, "form": "closed, around electrons", "percent_of_the_area": 51.0, "mean_speed_1e5_m_s": 4.89}, {"copies": 1, "form": "closed, around holes", "percent_of_the_area": 30.0, "mean_speed_1e5_m_s": 6.04}, {"copies": 1, "form": "closed, around holes", "percent_of_the_area": 19.0, "mean_speed_1e5_m_s": 5.34}], "percent_of_the_projected_states_within_0.1_eV_of_the_Fermi_level_in_r²SCAN": {"Hf s": 1, "Hf d": 30, "Co s": 1, "Co p": 2, "Co d": 51, "Si s": 1, "Si p": 11, "Si d": 1}, "notes_on_the_results": {"doubts": ["In HSE06 the program warned of a possible lower state, with a gap or unpaired spins, though true metals can get that warning too. A search of the primitive cell found one 17 meV an atom lower, with opposed moments of up to 0.99 µB. All other HSE06 values here are of the higher state. In HSE06 the lower one's mean ρλ is 18.9e-16 Ω m², or 1.38 times the higher one's. Hybrids tend to overstate metals' magnetism, and no finer mesh was tried, so the real crystal may have no such state."]}, "run_times": ["r²SCAN relaxation of the crystal, with a search for lower electronic states, in the DFT code (5 atoms): 311 s on 32 vCPUs (AMD EPYC).", "PBEsol relaxation of the crystal, with a search for lower electronic states, in the DFT code (5 atoms): 225 s on 32 vCPUs (AMD EPYC).", "RPBE relaxation of the crystal, with a search for lower electronic states, in the DFT code (5 atoms): 161 s on 32 vCPUs (AMD EPYC).", "r²SCAN Fermi surface, in the DFT code (5 atoms): 28 s on 16 vCPUs (AMD EPYC).", "PBEsol Fermi surface, in the DFT code (5 atoms): 12 s on 16 vCPUs (AMD EPYC).", "RPBE Fermi surface, in the DFT code (5 atoms): 13 s on 16 vCPUs (AMD EPYC).", "r²SCAN with spin–orbit coupling Fermi surface, in the DFT code (5 atoms): 45 s on 16 vCPUs (AMD EPYC).", "LAK Fermi surface, in the DFT code (5 atoms): 18 s on 16 vCPUs (AMD EPYC).", "TASK Fermi surface, in the DFT code (5 atoms): 34 s on 16 vCPUs (AMD EPYC).", "HSE06 Fermi surface, in the DFT code (5 atoms): 37 s on 16 vCPUs (AMD EPYC).", "HSE06 Fermi surface after a search for lower electronic states, in the DFT code (5 atoms): 1,427 s on 16 vCPUs (Intel Xeon)."]}